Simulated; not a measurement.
{"capacitor": "A film of wurtzite AlN (0001), 8 cation planes thick, at the polar bulk's lattice, between MoSi₂(110) electrodes, polarised upwards, with one N vacancy in the outermost layer at the top face", "model": "It's a periodic stack at 0 K, which starts as one domain with abrupt, coherent interfaces, though the search may move their outermost anions. One slab of the electrode joins the film's top to the next image's bottom, which shorts the capacitor. The cell's area is 74.9 Å², each plane has 9 of the film's cations, and the electrodes are strained onto it. Unless a change is named, the film starts stoichiometric, in whole bilayers. Polarisation is counted from the flat, layered form's, so it points to the metal-polar face.", "method": "Plane-wave PAW DFT in VASP 6.6.1 at 520 eV, with 2 irreducible k-points, Gaussian smearing of 0.15 eV and no spin. For each face the learned potential PET-MAD proposed structures, from a basin-hopping search of the registry and the outermost atoms' places, at one orientation of the electrode. Where it found several low ones, they were ranked by three DFT steps each, in a film of 6 cation planes whose middle was held as in the bulk. The whole stack's atoms and its third cell vector were then relaxed in r²SCAN+rVV10, with PET-MAD proposing the steps. Every other method is a single point on that structure. In that relaxed stack PET-MAD tried 9 anions to take. After three DFT steps its best starts had 0.03 eV, 0.33 eV, 0.00 eV (from the unrelaxed site) and 0.05 eV over the one that was relaxed in r²SCAN+rVV10, as a neutral cell. The defect repeats every 75 Å² (1.3×10¹⁴ cm⁻²), with its nearest image 9.3 Å away. A defect can trade electrons with the electrodes, and a charged one is then a sheet of charge, which can cost more than a dilute one would. The N goes to N₂ at 0 K, with no zero-point energy or correction of the molecule's binding. Where atoms took each other's sites, the defect is given where it ended. The emptied site is carried with the cation planes beside it. The bands' shifts are those of the electrostatic potential at the cations. A barrier is the distance from the Fermi level to the film's band edge, extrapolated to its outermost cations along the straight line of the electrostatic potential at its middle's atoms, whose slope is the field. In a polar (001) fluorite that line is fitted with a tail from each face, which falls to 31% a plane, so its field is the one that the middle would have without the faces' distortions. r²SCAN+rVV10's edges are those of a crystal that repeats the film's middle, on a Γ-centred mesh and without spin–orbit coupling. A layer's offset is null where it lacks a fifth or more of the bulk's anions.", "known_errors": "These energies have no measured values to be checked against. Faces of nearly the same energy can have very different barriers, and the search can miss a lower one. Between HfO₂, Hf₀.₅Zr₀.₅O₂ and ZrO₂ on one electrode, beyond the usual shift between those films, 30% of the barriers differed by over 0.25 eV (14% of their mean), and the worst by 2.5 eV, which can reverse the change on switching. So such a difference may come from the face that was found, and not from the film or electrode.", "numerical_checks": "The relaxation took 7 DFT points, and left a largest force of 0.029 eV/Å. A single point with spin ended with no moment over 0.05 µB.", "the_film's_bulk": {"lattice": "stress-free", "atoms_in_its_cell": 4, "that_cell's_r²SCAN+rVV10_edges_A": [3.101, 3.101, 4.968], "angles_deg": [90.0, 90.0, 120.0], "gaps_eV": {"r²SCAN+rVV10": 4.93, "PBEsol": 4.22, "LDA": 4.32, "RPBE": 4.34, "TASK": 6.01, "HSE06": 5.67}, "the_polar_phase's_r²SCAN+rVV10_polarisation_across_the_film_uC_per_cm2": 135.2, "its_PBEsol_optical_permittivity": 4.7}, "the_electrodes": {"crystal": "tetragonal MoSi₂", "face": "MoSi₂(110)", "r²SCAN+rVV10_bulk_a_b_c_A": [3.198, 3.198, 7.811], "principal_strains_to_fit_the_film_percent": [3.1, 2.8], "atomic_planes": 5, "atoms_in_its_first_plane": {"Mo": 4, "Si": 8}}, "energy_to_make_it_eV": {"r²SCAN+rVV10": 3.81, "PBEsol": 3.2, "LDA": 3.73, "RPBE": 2.56, "the_methods_agree_in_sign": "yes", "PBEsol_on_a_finer_k-mesh": 3.24}, "without_the_defect": {"outcome": "It stays polar, with 100% of the bulk's polarisation across its middle.", "r²SCAN+rVV10_barriers_at_the_bottom_and_top_eV": {"for_electrons": [2.79, 2.72], "for_holes": [2.13, 2.21]}, "r²SCAN+rVV10_upward_field_MV_per_cm": -0.4}, "r²SCAN+rVV10_surroundings": {"the_emptied_site": {"height_above_the_bottom_cation_plane_A": 16.88, "its_nearest_atoms_before_A": "Al 1.88; Al 1.89; Al 1.91; Al 1.94", "and_after_A": "Al 1.79; Al 1.88; Al 1.89; Al 2.03; Mo 2.93"}, "electrons_that_the_electrode's_own_atoms_gain_at_the_bottom_and_top_by_Bader": [-0.02, 0.06], "cation_planes_from_the_bottom": {"height_A": [0.0, 2.49, 4.97, 7.46, 9.94, 12.43, 14.92, 17.47], "cations'_offset_above_their_layer's_anions_A": [0.57, 0.59, 0.59, 0.59, 0.59, 0.59, 0.59, 0.65], "that_offset_in_the_bulk_A": [0.59, 0.59, 0.59, 0.59, 0.59, 0.59, 0.59, 0.59], "states_at_the_Fermi_level_per_eV_and_cation": [0.0044, 0.00035, 4.9e-05, 3e-05, 0.00015, 0.0016, 0.013, 0.023], "cations'_mean_Bader_charge_e": [2.39, 2.4, 2.4, 2.4, 2.4, 2.4, 2.33, 2.06], "that_offset_without_the_defect_A": [0.57, 0.59, 0.59, 0.59, 0.59, 0.59, 0.59, 0.62], "the_defect's_shift_of_the_bands_against_the_Fermi_level_eV": [0.03, 0.04, 0.06, 0.07, 0.09, 0.11, 0.13, 0.04]}}, "r²SCAN+rVV10_structure": {"formula": "Al72N71Mo20Si40", "cell_A": [[9.302, 0.0, 0.0], [-4.651, 8.056, 0.0], [3.156, 0.916, 31.764]], "only_these_atoms_are_printed": "those within 4.5 Å of the defect", "the_emptied_site_x_y_z_A": [3.15, 5.4, 16.88], "atoms_x_y_z_A": "N 3.17 3.62 14.30; N 4.72 6.30 14.30; N 1.61 6.31 14.31; N 0.05 3.62 14.32; N 7.81 0.94 14.32; N 6.26 3.62 14.34; Al 3.17 5.41 14.85; Al 1.62 2.73 14.88; Al 0.06 0.03 14.89; Al 0.07 5.41 14.91; Al -3.04 5.41 14.93; Al 6.27 0.04 14.95; Al 4.71 2.74 14.95; N 1.63 2.74 16.74; N -4.61 8.04 16.76; N 0.09 5.41 16.79; N -3.08 5.42 16.84; N 4.70 2.77 16.84; N 6.30 0.01 16.85; Al 0.09 3.61 17.39; Al 4.62 6.27 17.42; Al 7.87 0.93 17.47; Al 6.28 3.63 17.49; Al 3.12 3.62 17.50; Al 1.62 6.28 17.52; Mo 2.87 5.25 19.80; Si 0.47 3.86 19.85; Si 0.42 6.60 19.88; Si 2.82 2.44 19.88; Si 2.82 7.91 19.95; Si 5.18 3.82 19.96; Si 5.18 6.61 19.96"}, "notes_on_the_results": {"doubts": ["In this stack, the bottom electrode's plane 1, counted from the film, rearranged, with atoms 0.9 Å (rms) from its crystal's sites.", "In the capacitor that it's compared with, the bottom electrode's plane 1, counted from the film, rearranged, with atoms 0.9 Å (rms) from its crystal's sites.", "At one face or both, the electrode's atoms moved by a median of up to 0.5 Å against the film, so the energy includes its sliding or rearranging."]}, "run_times": ["r²SCAN+rVV10 relaxation of the film's bulk crystal in VASP (4 atoms): 126 s on 32 vCPUs (AMD EPYC).", "r²SCAN+rVV10, PBEsol, LDA, RPBE, TASK band edges of the film's bulk crystal in VASP (4 atoms): 22 s on 32 vCPUs (AMD EPYC).", "HSE06 band edges of the film's bulk crystal in VASP (4 atoms): 49 s on 32 vCPUs (AMD EPYC).", "r²SCAN+rVV10 Berry phases and PBEsol optical permittivity of the film's bulk crystal in VASP (4 atoms): 206 s on 32 vCPUs (Intel Xeon).", "r²SCAN+rVV10 relaxation of an electrode's bulk crystal in VASP (6 atoms): 698 s on 16 vCPUs (AMD EPYC).", "r²SCAN+rVV10 relaxation and single points of a molecule in VASP (2 atoms): 178 s on 16 vCPUs (AMD EPYC).", "search for an interface's structure with the learned potential PET-MAD, 2 runs (132 atoms): 439 to 641 s each on 32 vCPUs (AMD EPYC, Intel Xeon).", "first relaxation of a capacitor with the learned potential PET-MAD, 5 runs (168 to 204 atoms): 22 to 25 s each on 8 vCPUs (AMD EPYC, Intel Xeon).", "r²SCAN+rVV10 relaxation of a capacitor in VASP, with steps from PET-MAD, 10 runs (168 to 204 atoms): 1,047 to 2,837 s each on 32 vCPUs (AMD EPYC, Intel Xeon).", "search for a defect's site with the learned potential PET-MAD, 2 runs (204 atoms): 82 to 105 s each on 32 vCPUs (AMD EPYC, Intel Xeon).", "r²SCAN+rVV10 single point of a capacitor in VASP, with Bader charges by critic2, 2 runs (203 to 204 atoms): 706 to 965 s each on 32 vCPUs (AMD EPYC).", "PBEsol, LDA, RPBE single points of a capacitor in VASP, 2 runs (203 to 204 atoms): 758 to 804 s each on 32 vCPUs (AMD EPYC, Intel Xeon).", "PBEsol single point of a capacitor in VASP, 2 runs (203 to 204 atoms): 716 to 750 s each on 32 vCPUs (AMD EPYC).", "r²SCAN+rVV10 single point of a capacitor with spin in VASP, 2 runs (203 to 204 atoms): 1,129 to 1,606 s each on 32 vCPUs (AMD EPYC, Intel Xeon).", "TASK single point of a capacitor in VASP (204 atoms): 653 s on 32 vCPUs (Intel Xeon).", "r²SCAN+rVV10 band edges and Berry phase of a crystal that repeats the film's middle in VASP (4 atoms): 67 s on 32 vCPUs (AMD EPYC)."]}